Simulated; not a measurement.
{"material": "P4₂/mnm Ti₂N(110) on P-3m1 Er₂O₂Se(01-11)", "family": "metals on semiconductors and insulators", "design": {"substrate": "Er2O2Se", "film": "Ti2N", "fit": 1}, "method": "One abrupt interface between two stoichiometric slabs in vacuum, at 0 K, with the film strained to the substrate. Indices are on the axes of each space group's standard setting. Each crystal was relaxed beforehand in r²SCAN+rVV10 in VASP. The learned potential PET-MAD ranked its faces and endings, and with D3 chose the arrangement, and but for magnetic metals and some other magnets set the film's thinning and inner displacements and each slab's far face, which DFT holds as they are. r²SCAN+rVV10 in our DFT code (PAW, 480 eV, dipole correction) relaxed up to 6 Å on each side of the interface, and the same atoms of each slab alone, for up to three pairs of endings. The values are those of the pair with the highest work of separation less the cost of its two cuts, which is the potential's less what the bare slabs gain in DFT. Band edges are those of the unstrained bulk crystals in HSE06, plus any spin–orbit shift from r²SCAN in VASP, lined up by the atoms' potentials in each slab's middle, and followed to the interface along any field there.", "check_against_measurements": {"summary": "The barriers were compared with published measurements on 249 pairs, whatever face was measured and with a pair's two barriers related by its measured gap, and were 0.45 eV off for electrons and 0.53 for holes (root mean square), with the largest misses on wide gaps. Their differences between two substrates under one metal beat predicting none, though for electrons only narrowly without the gaps of over 5 eV, but those between two metals on one substrate didn't: they were 0.44 eV off against 0.38, though 70% of those measured at 0.2 eV or more had the right sign. The works were compared with those of 62 pairs, mostly from liquid drops on ceramics or glass and then raised by 28% (the median by which the solid metals' calculated surface energies exceed their liquids' measured surface tensions), and were 0.76 J/m² too high on average, most of all on nitrides, SiC and diamond, and their differences were worse than predicting none (1.04 against 0.54 J/m²). The dipole is unchecked. Where two metals' barriers were calculated to differ by 0.65 eV or more, the measured difference was typically a third of that, so a ranking of metals is the calculation's, and may not hold in real contacts. The 25 electron barriers that were calculated at 0.6 eV or less, with 1.5 eV or more for holes, were 0.5 eV too low on average. About a fifth of the library was added after this comparison: most of its magnets, ordered alloys and semimetals, every crystal of over 24 atoms, and those with Pr, Nd or a noble gas. Eleven electron barriers with those metals, seven of them Cr's, were then 0.77 eV off, or 0.43 without Cr on BN, which was 2.2 eV too low. Three more were stopped unfinished.", "properties": {"electron barrier": {"bar": "missed, with an error in a change of substrate of 0.63 eV, against a bar of 0.40 and 1.31 for predicting no change", "least_change_taken_as_resolved": "0.65 eV"}, "hole barrier": {"bar": "missed, with an error in a change of substrate of 0.80 eV, against a bar of 0.40 and 1.71 for predicting no change", "least_change_taken_as_resolved": "0.8 eV"}}, "failed": {"a barrier's change between two metals on one substrate": "an error of 0.44 eV, against a bar of 0.40 and 0.38 for predicting no change", "work of separation": "an error in a change of 1.04 J/m², against a bar of 0.45 and 0.54 for predicting no change"}}, "known_limit": "Against measurements of liquid metals on crystals with a gap, this method's works of separation did worse than predicting no change. They are those of ideal, clean faces, and can be many times the measured ones, above all on diamond, SiC and nitrides. Where our DFT code holds a lanthanide's 4f shell in the core, it uses pslibrary's PAW files with an added f projector. That projector was set by agreement with VASP, so a repeat in VASP isn't wholly independent.", "warnings": ["The 4f electrons of Er are held in the core, as for a trivalent atom, by pslibrary's PAW files with an added f projector that was set by agreement with VASP.", "Nothing tests how far the two crystals would react in time, or whether this interface could be grown. Other faces, endings or oxygen contents can give very different values."], "caution": "Some of these results are doubtful; see the notes after them.", "substrate": {"formula": "Er2O2Se", "space_group": "P-3m1", "lattice_lengths_A": [3.767, 3.767, 6.712], "face": "(01-11)", "cells_in_the_ending": 1, "outer_planes_before_relaxing": "O, Er₂Se at 0.9 Å, O at 1.7 Å, O at 2.9 Å", "on_the_relaxed_bare_face": "each element's outermost atom lies at a depth of 0.0 Å for O, 0.4 Å for Se and 0.6 Å for Er", "hse06_gap_eV": 2.97, "r2scan_rvv10_gap_without_spin_orbit_coupling_eV": 2.5, "spin_orbit_coupling_included": true, "bare_ionisation_energy_eV": 5.29, "bare_electron_affinity_eV": 2.31}, "film": {"formula": "Ti2N", "space_group": "P4_2/mnm", "lattice_lengths_A": [4.933, 4.933, 3.024], "face": "(110)", "cells_in_the_ending": 1, "outer_planes_before_relaxing": "Ti, Ti at 0.7 Å, Ti₂N₂ at 2.1 Å", "on_the_relaxed_bare_face": "each element's outermost atom lies at a depth of 0.0 Å for Ti and 1.8 Å for N", "note": "The lattice lengths are the unstrained crystal's, and the bare levels the strained film's.", "bare_work_function_eV": 3.4}, "fit": "4 cells of Ti₂N(110) on 3 of Er₂O₂Se(01-11), with [1-1-1] along [1-213], in 84.3 Å² and 201 atoms; the film is strained by +1.3% and −1.3% in the plane and +0.2% along its normal", "values": {"electron_barrier_eV": 0.31, "hole_barrier_eV": 2.66, "work_of_separation_J_per_m2": 1.83, "shortest_distance_across_A": 2.02, "interface_dipole_eV": 0.77}, "standard_errors": {"electron_barrier_eV": 0.2, "hole_barrier_eV": 0.2, "interface_dipole_eV": 0.2}, "definitions": {"electron_barrier_eV": "The substrate's conduction edge less the Fermi level.", "hole_barrier_eV": "The Fermi level less the substrate's valence edge.", "work_of_separation_J_per_m2": "The energy to part the interface into two relaxed slabs, with the film still strained.", "shortest_distance_across_A": "The shortest distance between an atom of the substrate and one of the film.", "interface_dipole_eV": "How far joining raises the film's levels against the substrate's, from where a common vacuum level puts them.", "standard_errors": "Rough allowances for tied endings, a field in a slab, charge in r²SCAN's bands or a semimetal's gap on the k-mesh. They aren't statistical, and leave out the method's own error."}, "search": ["the learned potential PET-MAD, with D3's dispersion, relaxed 30 placings of 3 pairs of endings, and has a work of separation of 2.13 J/m² for this one", "Er₂O₂Se ends, before relaxing and in one cell of its face, in O, Er₂Se at 0.9 Å, O at 1.7 Å, O at 2.9 Å", "Ti₂N ends, before relaxing and in one cell of its face, in Ti, Ti at 0.7 Å, Ti₂N₂ at 2.1 Å", "the potential has no spin, and was given Y in place of Er"], "other_endings": ["in the same DFT with Ti₂N ending in Ti, Ti₂N₂ at 1.4 Å, Ti at 2.8 Å, which ranks 0.18 J/m² behind: electron barrier 0.59 eV, hole barrier 2.38 eV, dipole +0.77 eV and work of separation 1.54 J/m², with a bare work function of 3.68 eV for Ti₂N and Ti–O nearest across (its joined cell's furthest atom, of Se, moved 0.57 Å)", "in the same DFT with Ti₂N ending in Ti₂N₂, Ti at 1.4 Å, Ti at 2.1 Å, which ranks 0.76 J/m² behind: electron barrier 0.93 eV, hole barrier 2.04 eV, dipole −0.24 eV and work of separation 1.08 J/m², with a bare work function of 3.00 eV for Ti₂N and Ti–O nearest across (its joined cell's furthest atom, of O, moved 0.36 Å)"], "bonding": "shortest distance across 2.02 Å (Ti–O, the film's atom first); contacts within 1.17 times their covalent radii and 0.7 Å of both atoms' shortest: Ti–O 3.6 per nm² at 2.02–2.03 Å, Ti–Se 9.5 per nm² at 2.67–3.14 Å, Ti–Er 3.6 per nm² at 3.07–3.17 Å", "structure": {"cell_A": [[-1.884, 7.463, 0.0], [-11.302, 0.0, 0.0], [0.0, 0.0, 48.0]], "symbols": "O Er Se Er O O Er Se Er O O Er Se Er O O Er Se Er O O Er Se Er O O Er Se Er O O Er Se Er O O Er Se Er O O Er Se Er O O Er Se Er O O Er Se Er O O Er Se Er O O Er Se Er O O Er Se Er O O Er Se Er O O Er Se Er O O Er Se Er O O Er Se Er O O Er Se Er O O Er Se Er O O Er Se Er O Ti Ti N N Ti Ti Ti Ti N N Ti Ti Ti Ti N N Ti Ti Ti Ti N N Ti Ti Ti Ti N N Ti Ti Ti Ti N N Ti Ti Ti Ti N N Ti Ti Ti Ti N N Ti Ti Ti Ti N N Ti Ti Ti Ti N N Ti Ti Ti Ti N N Ti Ti Ti Ti N N Ti Ti Ti Ti N N Ti Ti Ti Ti N N Ti Ti Ti Ti N N Ti Ti Ti Ti N N Ti Ti", "substrate_atoms": 105, "positions_from_the_learned_potential_A": [[-5.65, 4.42, 7.29], [-3.77, 3.43, 7.89], [-5.65, 1.09, 7.77], [-5.65, 6.37, 8.26], [-3.77, 5.41, 9.01], [-3.77, 2.88, 10.1], [-5.65, 1.9, 10.84], [-5.65, 7.15, 11.04], [-3.77, 4.9, 11.17], [-5.65, 3.9, 11.89], [-5.65, 1.45, 13.15], [-3.77, 0.48, 13.88], [-3.77, 5.71, 14.0], [-5.65, 3.47, 14.12], [-3.77, 2.49, 14.86], [-3.77, 0.03, 16.08], [-3.77, 6.51, 16.81], [-5.65, 4.28, 16.94], [-3.77, 2.04, 17.06], [-5.65, 1.07, 17.79], [-3.77, 6.06, 19.01], [-5.65, 5.09, 19.75], [-3.77, 2.85, 19.87], [-5.65, 0.62, 19.99], [-5.65, 7.1, 20.73], [-5.64, 4.63, 22.0], [-3.75, 3.65, 22.72], [-5.65, 1.39, 22.87], [-5.65, 6.68, 22.9], [-3.77, 5.76, 23.72], [-3.82, 3.26, 24.96], [-5.68, 2.27, 25.56], [-9.46, 7.43, 26.08], [-3.88, 5.35, 25.88], [-5.64, 4.32, 26.84], [-1.88, 4.42, 7.29], [-11.3, 3.43, 7.89], [-1.88, 1.09, 7.77], [-1.89, 6.37, 8.26], [-11.3, 5.41, 9.01], [-11.3, 2.88, 10.1], [-1.88, 1.9, 10.84], [-1.88, 7.15, 11.04], [-11.3, 4.9, 11.17], [-1.88, 3.9, 11.89], [-1.88, 1.45, 13.15], [-11.3, 0.48, 13.88], [-11.3, 5.71, 14.0], [-1.88, 3.47, 14.12], [-11.3, 2.49, 14.86], [-11.3, 0.03, 16.08], [-11.3, 6.51, 16.81], [-1.88, 4.28, 16.94], [-11.3, 2.04, 17.06], [-1.88, 1.07, 17.79], [-11.3, 6.06, 19.01], [-1.88, 5.09, 19.75], [-11.3, 2.85, 19.87], [-1.88, 0.62, 19.99], [-1.88, 7.1, 20.73], [-1.87, 4.63, 22.01], [-11.31, 3.63, 22.76], [-1.89, 1.4, 23.07], [-1.87, 6.66, 22.93], [-11.32, 5.7, 23.8], [-11.25, 3.12, 25.01], [-1.93, 2.4, 25.93], [-3.9, 0.06, 26.58], [-11.12, 5.09, 25.98], [-1.89, 4.56, 26.38], [-9.42, 4.42, 7.29], [-7.54, 3.43, 7.89], [-9.42, 1.09, 7.77], [-9.42, 6.37, 8.26], [-7.54, 5.41, 9.01], [-7.53, 2.88, 10.1], [-9.42, 1.9, 10.84], [-9.42, 7.15, 11.04], [-7.53, 4.9, 11.17], [-9.42, 3.9, 11.89], [-9.42, 1.45, 13.15], [-7.53, 0.48, 13.88], [-7.53, 5.71, 14.0], [-9.42, 3.47, 14.12], [-7.53, 2.49, 14.86], [-7.53, 0.03, 16.08], [-7.53, 6.51, 16.81], [-9.42, 4.28, 16.94], [-7.53, 2.04, 17.06], [-9.42, 1.07, 17.79], [-7.53, 6.06, 19.01], [-9.42, 5.09, 19.75], [-7.53, 2.85, 19.87], [-9.42, 0.62, 19.99], [-9.42, 7.1, 20.73], [-9.44, 4.63, 22.02], [-7.54, 3.66, 22.68], [-9.43, 1.39, 22.94], [-9.44, 6.66, 22.95], [-7.52, 5.74, 23.72], [-7.52, 3.21, 24.89], [-9.36, 2.19, 25.75], [-0.08, 0.2, 26.76], [-7.52, 5.22, 25.9], [-9.22, 4.15, 26.78], [-9.02, 1.86, 40.5], [-8.4, 5.99, 40.5], [-6.36, 5.79, 40.71], [-7.77, 0.19, 40.52], [-6.59, 1.12, 39.25], [-6.36, 5.79, 38.56], [-8.79, 6.52, 37.14], [-8.63, 1.33, 37.14], [-6.59, 1.13, 37.17], [-7.53, 4.86, 37.13], [-6.36, 5.79, 35.74], [-6.59, 1.13, 35.09], [-9.03, 1.86, 33.67], [-8.4, 6.0, 33.67], [-6.36, 5.79, 33.67], [-7.77, 0.2, 33.67], [-6.59, 1.12, 32.29], [-6.37, 5.8, 31.6], [-8.81, 6.53, 30.22], [-8.63, 1.37, 30.23], [-6.6, 1.13, 30.24], [-7.54, 4.87, 30.11], [-6.27, 5.76, 28.76], [-6.31, 0.71, 28.25], [-1.96, 7.45, 40.5], [-10.75, 4.12, 40.5], [-8.71, 3.92, 40.71], [-12.01, 5.79, 40.52], [-10.83, 6.72, 39.25], [-8.71, 3.92, 38.56], [-11.14, 4.65, 37.14], [-12.87, 6.93, 37.14], [-10.83, 6.73, 37.17], [-9.89, 2.99, 37.13], [-8.71, 3.93, 35.74], [-10.83, 6.73, 35.09], [-1.96, 7.46, 33.67], [-10.75, 4.13, 33.67], [-8.71, 3.93, 33.67], [-12.01, 5.79, 33.67], [-10.81, 6.71, 32.3], [-8.74, 3.95, 31.58], [-11.17, 4.73, 30.12], [-12.89, 6.96, 30.43], [-10.85, 6.77, 30.27], [-9.93, 3.03, 30.08], [-8.81, 4.04, 28.74], [-11.07, 7.14, 28.29], [-4.32, 5.59, 40.5], [-1.8, 2.26, 40.5], [-11.06, 2.06, 40.71], [-3.06, 3.92, 40.52], [-1.88, 4.85, 39.25], [-11.06, 2.06, 38.56], [-2.2, 2.79, 37.14], [-3.93, 5.06, 37.14], [-1.88, 4.86, 37.17], [-0.94, 1.13, 37.13], [-11.07, 2.06, 35.74], [-1.88, 4.86, 35.09], [-4.32, 5.59, 33.67], [-1.81, 2.27, 33.67], [-11.07, 2.06, 33.67], [-3.06, 3.93, 33.67], [-1.85, 4.82, 32.29], [-11.1, 2.13, 31.59], [-2.23, 2.83, 30.11], [-3.94, 5.08, 30.3], [-1.9, 4.9, 30.27], [-0.98, 1.14, 30.14], [-11.06, 1.95, 28.81], [-1.95, 5.15, 28.27], [-6.67, 3.72, 40.5], [-4.16, 0.39, 40.5], [-2.12, 0.19, 40.71], [-5.41, 2.06, 40.52], [-4.23, 2.99, 39.25], [-2.12, 0.19, 38.56], [-4.55, 0.92, 37.14], [-6.28, 3.2, 37.14], [-4.24, 2.99, 37.17], [-5.18, 6.72, 37.13], [-2.12, 0.2, 35.74], [-4.24, 2.99, 35.09], [-6.67, 3.72, 33.67], [-4.16, 0.4, 33.67], [-2.12, 0.2, 33.67], [-5.42, 2.06, 33.67], [-4.23, 2.99, 32.29], [-2.15, 0.25, 31.59], [-4.54, 0.96, 30.29], [-6.33, 3.18, 30.27], [-4.26, 3.01, 30.25], [-5.19, 6.75, 30.13], [-2.04, 0.11, 28.73], [-4.67, 3.37, 28.31]], "relaxed_positions_A": [[-5.65, 4.42, 7.29], [-3.77, 3.43, 7.89], [-5.65, 1.09, 7.77], [-5.65, 6.37, 8.26], [-3.77, 5.41, 9.01], [-3.77, 2.88, 10.1], [-5.65, 1.9, 10.84], [-5.65, 7.15, 11.04], [-3.77, 4.9, 11.17], [-5.65, 3.9, 11.89], [-5.65, 1.45, 13.15], [-3.77, 0.48, 13.88], [-3.77, 5.71, 14.0], [-5.65, 3.47, 14.12], [-3.77, 2.49, 14.86], [-3.77, 0.03, 16.08], [-3.77, 6.51, 16.81], [-5.65, 4.28, 16.94], [-3.77, 2.04, 17.06], [-5.65, 1.07, 17.79], [-3.77, 6.06, 19.01], [-5.65, 5.09, 19.75], [-3.77, 2.85, 19.87], [-5.65, 0.62, 19.99], [-5.65, 7.1, 20.73], [-5.64, 4.65, 21.93], [-3.75, 3.68, 22.67], [-5.64, 1.41, 22.75], [-5.66, 6.68, 22.89], [-3.77, 5.76, 23.61], [-3.75, 3.25, 24.81], [-5.66, 2.31, 25.4], [-9.45, 7.46, 25.85], [-3.87, 5.34, 25.76], [-5.61, 4.27, 26.51], [-1.88, 4.42, 7.29], [-11.3, 3.43, 7.89], [-1.88, 1.09, 7.77], [-1.89, 6.37, 8.26], [-11.3, 5.41, 9.01], [-11.3, 2.88, 10.1], [-1.88, 1.9, 10.84], [-1.88, 7.15, 11.04], [-11.3, 4.9, 11.17], [-1.88, 3.9, 11.89], [-1.88, 1.45, 13.15], [-11.3, 0.48, 13.88], [-11.3, 5.71, 14.0], [-1.88, 3.47, 14.12], [-11.3, 2.49, 14.86], [-11.3, 0.03, 16.08], [-11.3, 6.51, 16.81], [-1.88, 4.28, 16.94], [-11.3, 2.04, 17.06], [-1.88, 1.07, 17.79], [-11.3, 6.06, 19.01], [-1.88, 5.09, 19.75], [-11.3, 2.85, 19.87], [-1.88, 0.62, 19.99], [-1.88, 7.1, 20.73], [-1.87, 4.65, 21.95], [-11.31, 3.66, 22.73], [-1.88, 1.41, 22.93], [-1.86, 6.66, 22.91], [-11.3, 5.7, 23.69], [-11.23, 3.15, 24.9], [-1.91, 2.48, 25.82], [-3.88, 0.06, 26.35], [-11.08, 5.1, 25.89], [-1.88, 4.62, 26.17], [-9.42, 4.42, 7.29], [-7.54, 3.43, 7.89], [-9.42, 1.09, 7.77], [-9.42, 6.37, 8.26], [-7.54, 5.41, 9.01], [-7.53, 2.88, 10.1], [-9.42, 1.9, 10.84], [-9.42, 7.15, 11.04], [-7.53, 4.9, 11.17], [-9.42, 3.9, 11.89], [-9.42, 1.45, 13.15], [-7.53, 0.48, 13.88], [-7.53, 5.71, 14.0], [-9.42, 3.47, 14.12], [-7.53, 2.49, 14.86], [-7.53, 0.03, 16.08], [-7.53, 6.51, 16.81], [-9.42, 4.28, 16.94], [-7.53, 2.04, 17.06], [-9.42, 1.07, 17.79], [-7.53, 6.06, 19.01], [-9.42, 5.09, 19.75], [-7.53, 2.85, 19.87], [-9.42, 0.62, 19.99], [-9.42, 7.1, 20.73], [-9.44, 4.64, 21.95], [-7.54, 3.68, 22.63], [-9.43, 1.4, 22.83], [-9.43, 6.66, 22.93], [-7.53, 5.73, 23.61], [-7.53, 3.22, 24.75], [-9.36, 2.22, 25.64], [-0.09, 0.2, 26.56], [-7.49, 5.21, 25.77], [-9.2, 4.17, 26.58], [-9.05, 1.92, 40.35], [-8.42, 6.05, 40.35], [-6.38, 5.85, 40.57], [-7.8, 0.26, 40.37], [-6.62, 1.19, 39.11], [-6.38, 5.85, 38.41], [-8.82, 6.59, 36.99], [-8.66, 1.4, 36.99], [-6.62, 1.19, 37.02], [-7.56, 4.92, 36.99], [-6.38, 5.86, 35.6], [-6.62, 1.19, 34.95], [-9.05, 1.92, 33.52], [-8.43, 6.06, 33.52], [-6.39, 5.86, 33.52], [-7.8, 0.26, 33.52], [-6.61, 1.18, 32.12], [-6.4, 5.87, 31.47], [-8.83, 6.59, 30.08], [-8.67, 1.42, 30.06], [-6.62, 1.19, 30.08], [-7.56, 4.94, 29.98], [-6.33, 5.85, 28.65], [-6.37, 0.81, 28.1], [-1.99, 7.52, 40.35], [-10.78, 4.19, 40.35], [-8.74, 3.99, 40.57], [-12.03, 5.85, 40.37], [-10.85, 6.79, 39.11], [-8.74, 3.99, 38.41], [-11.17, 4.72, 36.99], [-12.9, 6.99, 36.99], [-10.86, 6.79, 37.02], [-9.92, 3.06, 36.99], [-8.74, 3.99, 35.6], [-10.86, 6.79, 34.95], [-1.99, 7.52, 33.52], [-10.78, 4.2, 33.52], [-8.74, 3.99, 33.52], [-12.04, 5.86, 33.52], [-10.84, 6.76, 32.13], [-8.77, 4.02, 31.43], [-11.18, 4.78, 29.99], [-12.93, 7.01, 30.25], [-10.87, 6.83, 30.12], [-9.95, 3.08, 29.92], [-8.8, 4.08, 28.56], [-11.08, 7.18, 28.15], [-4.34, 5.65, 40.35], [-1.83, 2.32, 40.35], [-11.09, 2.12, 40.57], [-3.09, 3.99, 40.37], [-1.91, 4.92, 39.11], [-11.09, 2.12, 38.41], [-2.22, 2.85, 36.99], [-3.95, 5.13, 36.99], [-1.91, 4.93, 37.02], [-0.97, 1.19, 36.99], [-11.09, 2.13, 35.6], [-1.91, 4.93, 34.95], [-4.35, 5.66, 33.52], [-1.83, 2.33, 33.52], [-11.09, 2.13, 33.52], [-3.09, 4.0, 33.52], [-1.89, 4.88, 32.11], [-11.14, 2.2, 31.44], [-2.26, 2.9, 29.93], [-3.95, 5.15, 30.09], [-1.92, 4.94, 30.07], [-1.0, 1.2, 30.0], [-11.08, 1.99, 28.65], [-1.93, 5.29, 28.08], [-6.7, 3.79, 40.35], [-4.19, 0.46, 40.35], [-2.15, 0.26, 40.57], [-5.44, 2.12, 40.37], [-4.26, 3.05, 39.11], [-2.15, 0.26, 38.41], [-4.58, 0.99, 36.99], [-6.31, 3.26, 36.99], [-4.27, 3.06, 37.02], [-5.21, 6.79, 36.99], [-2.15, 0.26, 35.6], [-4.27, 3.06, 34.95], [-6.7, 3.79, 33.52], [-4.19, 0.47, 33.52], [-2.15, 0.26, 33.52], [-5.44, 2.13, 33.52], [-4.25, 3.05, 32.12], [-2.17, 0.3, 31.45], [-4.57, 1.02, 30.13], [-6.34, 3.26, 30.12], [-4.28, 3.07, 30.07], [-5.22, 6.81, 29.99], [-2.07, 0.18, 28.58], [-4.77, 3.33, 28.1]], "largest_force_eV_per_A": 0.011}, "notes_on_the_results": {"warnings": ["The Fermi level has reached r²SCAN's own conduction band, whose carriers hold it back, so the barriers are less sure. The edges are read just behind the relaxed atoms."]}, "run_times": ["structure search with the learned potential PET-MAD and D3 (201 atoms): 216 s on 16 vCPUs (Intel Xeon).", "r²SCAN+rVV10 potentials and edges of a bulk crystal in our DFT code (5 atoms): 4 s on 16 vCPUs (AMD EPYC).", "HSE06 band edges of a bulk crystal in our DFT code (5 atoms): 28 s on 16 vCPUs (AMD EPYC).", "r²SCAN+rVV10 relaxation of a slab in our DFT code, 7 runs (96 to 201 atoms): 51 to 1,956 s each on 16 vCPUs (AMD EPYC, Intel Xeon).", "r²SCAN+rVV10 single point of a slab in our DFT code, 3 runs (201 atoms): 339 to 940 s each on 60 vCPUs (AMD EPYC, Intel Xeon).", "r²SCAN+rVV10 single point of a slab in our DFT code, 4 runs (96 to 105 atoms): 46 to 141 s each on 16 vCPUs (AMD EPYC)."]}